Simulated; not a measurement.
{"material": "R-3m Ti₅Al₂C₃(0001) on Fm-3m SrS(100)", "family": "metals on semiconductors and insulators", "design": {"substrate": "SrS", "film": "Ti5Al2C3", "fit": 1}, "method": "One abrupt interface between two stoichiometric slabs in vacuum, at 0 K, with the film strained to the substrate. Indices are on the axes of each space group's standard setting. Each crystal was relaxed beforehand in r²SCAN+rVV10 in VASP. The learned potential PET-MAD ranked its faces and endings, and with D3 chose the arrangement, and but for magnetic metals and some other magnets set the film's thinning and inner displacements and each slab's far face, which DFT holds as they are. r²SCAN+rVV10 in our DFT code (PAW, 480 eV, dipole correction) relaxed up to 6 Å on each side of the interface, and the same atoms of each slab alone, for up to three pairs of endings. The values are those of the pair with the highest work of separation less the cost of its two cuts, which is the potential's less what the bare slabs gain in DFT. Band edges are those of the unstrained bulk crystals in HSE06, plus any spin–orbit shift from r²SCAN in VASP, lined up by the atoms' potentials in each slab's middle, and followed to the interface along any field there.", "check_against_measurements": {"summary": "The barriers were compared with published measurements on 249 pairs, whatever face was measured and with a pair's two barriers related by its measured gap, and were 0.45 eV off for electrons and 0.53 for holes (root mean square), with the largest misses on wide gaps. Their differences between two substrates under one metal beat predicting none, though for electrons only narrowly without the gaps of over 5 eV, but those between two metals on one substrate didn't: they were 0.44 eV off against 0.38, though 70% of those measured at 0.2 eV or more had the right sign. The works were compared with those of 62 pairs, mostly from liquid drops on ceramics or glass and then raised by 28% (the median by which the solid metals' calculated surface energies exceed their liquids' measured surface tensions), and were 0.76 J/m² too high on average, most of all on nitrides, SiC and diamond, and their differences were worse than predicting none (1.04 against 0.54 J/m²). The dipole is unchecked. Where two metals' barriers were calculated to differ by 0.65 eV or more, the measured difference was typically a third of that, so a ranking of metals is the calculation's, and may not hold in real contacts. The 25 electron barriers that were calculated at 0.6 eV or less, with 1.5 eV or more for holes, were 0.5 eV too low on average. About a fifth of the library was added after this comparison: most of its magnets, ordered alloys and semimetals, every crystal of over 24 atoms, and those with Pr, Nd or a noble gas. Eleven electron barriers with those metals, seven of them Cr's, were then 0.77 eV off, or 0.43 without Cr on BN, which was 2.2 eV too low. Three more were stopped unfinished.", "properties": {"electron barrier": {"bar": "missed, with an error in a change of substrate of 0.63 eV, against a bar of 0.40 and 1.31 for predicting no change", "least_change_taken_as_resolved": "0.65 eV"}, "hole barrier": {"bar": "missed, with an error in a change of substrate of 0.80 eV, against a bar of 0.40 and 1.71 for predicting no change", "least_change_taken_as_resolved": "0.8 eV"}}, "failed": {"a barrier's change between two metals on one substrate": "an error of 0.44 eV, against a bar of 0.40 and 0.38 for predicting no change", "work of separation": "an error in a change of 1.04 J/m², against a bar of 0.45 and 0.54 for predicting no change"}}, "known_limit": "Against measurements of liquid metals on crystals with a gap, this method's works of separation did worse than predicting no change. They are those of ideal, clean faces, and can be many times the measured ones, above all on diamond, SiC and nitrides. Our DFT code often warns that a k-mesh, which is shifted off Γ, lacks the crystal's symmetry. For 107 bulk crystals with that warning, the HSE06 gaps were within 0.1 eV of VASP's. Its effect on the slabs is untested.", "warnings": ["Nothing tests how far the two crystals would react in time, or whether this interface could be grown. Other faces, endings or oxygen contents can give very different values."], "caution": "Some of these results are doubtful; see the notes after them.", "substrate": {"formula": "SrS", "space_group": "Fm-3m", "lattice_lengths_A": [6.025, 6.025, 6.025], "face": "(100)", "cells_in_the_ending": 1, "outer_planes_before_relaxing": "SrS, SrS at 3.0 Å", "on_the_relaxed_bare_face": "each element's outermost atom lies at a depth of 0.0 Å for S and 0.0 Å for Sr", "hse06_gap_eV": 3.42, "r2scan_rvv10_gap_without_spin_orbit_coupling_eV": 2.86, "spin_orbit_coupling_included": true, "bare_ionisation_energy_eV": 5.1, "bare_electron_affinity_eV": 1.69}, "film": {"formula": "Ti5Al2C3", "space_group": "R-3m", "lattice_lengths_A": [3.061, 3.061, 48.44], "face": "(0001)", "cells_in_the_ending": 1, "outer_planes_before_relaxing": "Ti, C at 1.1 Å, Ti at 2.4 Å", "on_the_relaxed_bare_face": "each element's outermost atom lies at a depth of 0.0 Å for Ti, 1.0 Å for C and 7.0 Å for Al", "note": "The lattice lengths are the unstrained crystal's, and the bare levels the strained film's.", "bare_work_function_eV": 4.85}, "fit": "16 cells of Ti₅Al₂C₃(0001) on 7 of SrS(100), with [1-210] along [001], in 127.0 Å² and 244 atoms; the film is strained by −0.6% and −1.6% in the plane and +0.7% along its normal", "values": {"electron_barrier_eV": 0.05, "hole_barrier_eV": 3.37, "work_of_separation_J_per_m2": 1.15, "shortest_distance_across_A": 2.53, "interface_dipole_eV": 3.11}, "standard_errors": {"electron_barrier_eV": 0.2, "hole_barrier_eV": 0.2, "interface_dipole_eV": 0.2}, "definitions": {"electron_barrier_eV": "The substrate's conduction edge less the Fermi level.", "hole_barrier_eV": "The Fermi level less the substrate's valence edge.", "work_of_separation_J_per_m2": "The energy to part the interface into two relaxed slabs, with the film still strained.", "shortest_distance_across_A": "The shortest distance between an atom of the substrate and one of the film.", "interface_dipole_eV": "How far joining raises the film's levels against the substrate's, from where a common vacuum level puts them.", "standard_errors": "Rough allowances for tied endings, a field in a slab, charge in r²SCAN's bands or a semimetal's gap on the k-mesh. They aren't statistical, and leave out the method's own error."}, "search": ["the learned potential PET-MAD, with D3's dispersion, relaxed 30 placings of 3 pairs of endings, and has a work of separation of 1.45 J/m² for this one", "SrS ends, before relaxing and in one cell of its face, in SrS, SrS at 3.0 Å", "Ti₅Al₂C₃ ends, before relaxing and in one cell of its face, in Ti, C at 1.1 Å, Ti at 2.4 Å"], "other_endings": ["in the same DFT with Ti₅Al₂C₃ ending in Al, Ti at 2.3 Å, which ranks 0.72 J/m² behind: electron barrier 1.07 eV, hole barrier 2.35 eV, dipole +1.61 eV and work of separation 0.45 J/m², with a bare work function of 4.36 eV for Ti₅Al₂C₃ and Al–S nearest across (its joined cell's furthest atom, of S, moved 0.30 Å)", "in the same DFT with Ti₅Al₂C₃ ending in Al, Ti at 2.3 Å, which ranks 0.72 J/m² behind: electron barrier 1.03 eV, hole barrier 2.39 eV, dipole +1.54 eV and work of separation 0.45 J/m², with a bare work function of 4.25 eV for Ti₅Al₂C₃ and Al–S nearest across (its joined cell's furthest atom, of S, moved 0.33 Å)"], "bonding": "shortest distance across 2.53 Å (Ti–S, the film's atom first); contacts within 1.17 times their covalent radii and 0.7 Å of both atoms' shortest: Ti–S 11.8 per nm² at 2.53–3.05 Å, Ti–Sr 4.7 per nm² at 2.95–3.34 Å", "structure": {"cell_A": [[4.26, 4.26, 0.0], [-17.041, 12.781, 0.0], [0.0, 0.0, 44.8]], "symbols": "Sr S Sr S Sr S Sr S Sr S Sr S Sr S Sr S Sr S Sr S Sr S Sr S Sr S Sr S Sr S Sr S Sr S Sr S Sr S Sr S Sr S Sr S Sr S Sr S Sr S Sr S Sr S Sr S Sr S Sr S Sr S Sr S Sr S Sr S Sr S Sr S Sr S Sr S Sr S Sr S Sr S Sr S Al Ti C Ti Al Ti C Ti C Ti Al Ti C Ti Al Ti C Ti C Ti Al Ti C Ti Al Ti C Ti C Ti Al Ti C Ti Al Ti C Ti C Ti Al Ti C Ti Al Ti C Ti C Ti Al Ti C Ti Al Ti C Ti C Ti Al Ti C Ti Al Ti C Ti C Ti Al Ti C Ti Al Ti C Ti C Ti Al Ti C Ti Al Ti C Ti C Ti Al Ti C Ti Al Ti C Ti C Ti Al Ti C Ti Al Ti C Ti C Ti Al Ti C Ti Al Ti C Ti C Ti Al Ti C Ti Al Ti C Ti C Ti Al Ti C Ti Al Ti C Ti C Ti Al Ti C Ti Al Ti C Ti C Ti Al Ti C Ti Al Ti C Ti C Ti", "substrate_atoms": 84, "positions_from_the_learned_potential_A": [[-10.65, 14.91, 6.56], [-17.04, 12.78, 6.51], [-12.78, 12.78, 9.5], [-10.65, 14.92, 9.51], [-10.65, 14.91, 12.52], [-12.78, 12.78, 12.52], [-12.78, 12.78, 15.53], [-10.65, 14.91, 15.53], [-10.65, 14.91, 18.4], [-12.76, 12.75, 18.6], [-12.8, 12.79, 21.56], [-10.6, 14.86, 22.46], [-6.39, 10.65, 6.56], [-8.52, 12.78, 6.51], [-8.52, 8.52, 9.5], [-6.39, 10.65, 9.51], [-6.39, 10.65, 12.52], [-8.52, 8.52, 12.52], [-8.52, 8.52, 15.53], [-6.39, 10.65, 15.53], [-6.41, 10.66, 18.47], [-8.52, 8.51, 18.62], [-8.57, 8.56, 21.56], [-6.65, 10.91, 22.35], [-10.65, 10.65, 6.56], [-12.78, 12.78, 6.51], [-8.52, 12.78, 9.5], [-10.65, 10.65, 9.51], [-10.65, 10.65, 12.52], [-8.52, 12.78, 12.52], [-8.52, 12.78, 15.53], [-10.65, 10.65, 15.53], [-10.65, 10.65, 18.54], [-8.53, 12.79, 18.58], [-8.59, 12.85, 21.51], [-10.63, 10.63, 22.0], [-2.13, 6.39, 6.56], [-4.26, 8.52, 6.51], [-4.26, 4.26, 9.5], [-2.13, 6.39, 9.51], [-2.13, 6.39, 12.52], [-4.26, 4.26, 12.52], [-4.26, 4.26, 15.53], [-2.13, 6.39, 15.53], [-2.13, 6.38, 18.55], [-4.27, 4.26, 18.6], [-4.29, 4.26, 21.62], [-2.09, 6.33, 21.48], [-6.39, 6.39, 6.56], [-8.52, 8.52, 6.51], [-4.26, 8.52, 9.5], [-6.39, 6.39, 9.51], [-6.39, 6.39, 12.52], [-4.26, 8.52, 12.52], [-4.26, 8.52, 15.53], [-6.39, 6.39, 15.53], [-6.38, 6.38, 18.47], [-4.31, 8.57, 18.62], [-4.22, 8.47, 21.58], [-6.47, 6.48, 22.36], [-14.91, 14.91, 6.56], [0.0, 4.26, 6.51], [-17.04, 12.78, 9.5], [2.13, 2.13, 9.51], [2.13, 2.13, 12.52], [0.0, 0.0, 12.52], [0.0, 0.0, 15.53], [2.13, 2.13, 15.53], [2.13, 2.13, 18.54], [-12.77, 17.02, 18.55], [-12.59, 16.85, 21.48], [2.12, 2.14, 21.52], [-2.13, 2.13, 6.56], [-4.26, 4.26, 6.51], [0.0, 4.26, 9.5], [-2.13, 2.13, 9.51], [-2.13, 2.13, 12.52], [0.0, 4.26, 12.52], [0.0, 4.26, 15.53], [-2.13, 2.13, 15.53], [-2.12, 2.12, 18.43], [0.0, 4.25, 18.55], [0.03, 4.22, 21.51], [-1.74, 1.75, 22.51], [-9.45, 7.34, 38.29], [-9.02, 9.03, 36.05], [-7.77, 7.78, 34.88], [-9.46, 7.34, 33.73], [-9.02, 9.03, 31.47], [-9.47, 7.34, 29.18], [-7.78, 7.79, 28.1], [-9.02, 9.03, 26.76], [-9.46, 7.34, 25.48], [-7.7, 7.71, 24.47], [-6.52, 6.54, 38.29], [-6.09, 8.23, 36.05], [-4.85, 6.98, 34.88], [-6.53, 6.54, 33.73], [-6.09, 8.23, 31.47], [-6.54, 6.54, 29.18], [-4.85, 6.98, 28.11], [-6.08, 8.24, 26.81], [-6.52, 6.52, 25.6], [-4.87, 6.97, 24.45], [-7.32, 9.47, 38.29], [-6.89, 11.16, 36.05], [-5.64, 9.91, 34.88], [-7.33, 9.47, 33.73], [-6.89, 11.16, 31.47], [-7.34, 9.47, 29.18], [-5.65, 9.92, 28.11], [-6.89, 11.16, 26.77], [-7.33, 9.46, 25.48], [-5.64, 9.9, 24.44], [-4.39, 8.67, 38.29], [-3.96, 10.36, 36.05], [-2.72, 9.11, 34.88], [-4.4, 8.67, 33.73], [-3.96, 10.36, 31.47], [-4.41, 8.67, 29.18], [-2.72, 9.11, 28.11], [-3.97, 10.35, 26.81], [-4.4, 8.66, 25.54], [-2.7, 9.14, 24.45], [-1.46, 7.87, 38.29], [-5.29, 5.3, 36.05], [-4.05, 4.06, 34.88], [-1.47, 7.87, 33.73], [-5.29, 5.3, 31.47], [-1.48, 7.87, 29.18], [-4.05, 4.05, 28.11], [-5.29, 5.29, 26.83], [-1.49, 7.86, 25.52], [-4.05, 4.06, 24.59], [-2.79, 2.81, 38.29], [-2.36, 4.5, 36.05], [-1.12, 3.26, 34.88], [-2.81, 2.81, 33.73], [-2.37, 4.5, 31.47], [-2.81, 2.81, 29.18], [-1.12, 3.26, 28.1], [-2.34, 4.52, 26.81], [-2.81, 2.81, 25.57], [-1.15, 3.27, 24.45], [0.13, 2.01, 38.29], [0.57, 3.7, 36.05], [1.81, 2.46, 34.88], [0.12, 2.02, 33.73], [0.56, 3.7, 31.47], [0.12, 2.01, 29.18], [1.81, 2.46, 28.09], [0.57, 3.7, 26.77], [0.14, 2.04, 25.47], [1.85, 2.42, 24.28], [-3.59, 5.74, 38.29], [-3.16, 7.43, 36.05], [-1.92, 6.19, 34.88], [-3.6, 5.74, 33.73], [-3.16, 7.43, 31.47], [-3.61, 5.74, 29.18], [-1.92, 6.19, 28.11], [-3.16, 7.43, 26.78], [-3.59, 5.75, 25.52], [-1.92, 6.19, 24.26], [-0.66, 4.94, 38.29], [-0.23, 6.63, 36.05], [1.01, 5.39, 34.88], [-0.68, 4.94, 33.73], [-0.24, 6.63, 31.47], [-0.68, 4.94, 29.18], [1.01, 5.38, 28.1], [-0.26, 6.61, 26.81], [-0.7, 4.97, 25.5], [1.01, 5.42, 24.45], [2.26, 4.14, 38.29], [-1.56, 1.57, 36.05], [-0.32, 0.33, 34.88], [2.25, 4.15, 33.73], [-1.57, 1.57, 31.47], [2.25, 4.14, 29.18], [-0.32, 0.33, 28.1], [-1.56, 1.57, 26.82], [2.23, 4.12, 25.47], [-0.38, 0.39, 24.47], [-11.85, 16.12, 38.29], [-15.67, 13.55, 36.05], [-14.43, 12.31, 34.88], [-11.86, 16.13, 33.73], [-15.68, 13.56, 31.47], [-11.86, 16.13, 29.18], [-14.43, 12.31, 28.1], [-15.67, 13.56, 26.77], [-11.87, 16.14, 25.52], [-14.44, 12.27, 24.44], [-13.18, 11.06, 38.29], [-12.74, 12.75, 36.05], [-11.5, 11.51, 34.88], [-13.19, 11.07, 33.73], [-12.75, 12.76, 31.47], [-13.19, 11.07, 29.18], [-11.5, 11.51, 28.09], [-12.75, 12.75, 26.78], [-13.17, 11.07, 25.51], [-11.46, 11.47, 24.4], [-13.98, 13.99, 38.29], [-13.54, 15.68, 36.05], [-12.3, 14.44, 34.88], [-13.99, 14.0, 33.73], [-13.55, 15.69, 31.47], [-13.99, 14.0, 29.18], [-12.31, 14.44, 28.1], [-13.55, 15.68, 26.77], [-13.99, 14.0, 25.46], [-12.26, 14.45, 24.43], [-11.05, 13.19, 38.29], [-10.61, 14.88, 36.05], [-9.37, 13.64, 34.88], [-11.06, 13.2, 33.73], [-10.62, 14.89, 31.47], [-11.06, 13.2, 29.18], [-9.37, 13.64, 28.1], [-10.62, 14.89, 26.82], [-11.06, 13.18, 25.51], [-9.41, 13.68, 24.47], [-8.12, 12.4, 38.29], [-11.94, 9.82, 36.05], [-10.7, 8.58, 34.88], [-8.13, 12.4, 33.73], [-11.95, 9.83, 31.47], [-8.13, 12.4, 29.18], [-10.7, 8.58, 28.09], [-11.93, 9.81, 26.77], [-8.11, 12.38, 25.46], [-10.7, 8.55, 24.32], [-10.25, 10.27, 38.29], [-9.81, 11.95, 36.05], [-8.57, 10.71, 34.88], [-10.26, 10.27, 33.73], [-9.82, 11.96, 31.47], [-10.26, 10.27, 29.18], [-8.57, 10.71, 28.09], [-9.8, 11.94, 26.77], [-10.24, 10.25, 25.45], [-8.54, 10.7, 24.33]], "relaxed_positions_A": [[-10.65, 14.91, 6.56], [-17.04, 12.78, 6.51], [-12.78, 12.78, 9.5], [-10.65, 14.92, 9.51], [-10.65, 14.91, 12.52], [-12.78, 12.78, 12.52], [-12.78, 12.78, 15.53], [-10.65, 14.91, 15.53], [-10.66, 14.92, 18.43], [-12.75, 12.75, 18.54], [-12.84, 12.84, 21.49], [-10.63, 14.89, 22.41], [-6.39, 10.65, 6.56], [-8.52, 12.78, 6.51], [-8.52, 8.52, 9.5], [-6.39, 10.65, 9.51], [-6.39, 10.65, 12.52], [-8.52, 8.52, 12.52], [-8.52, 8.52, 15.53], [-6.39, 10.65, 15.53], [-6.41, 10.67, 18.46], [-8.52, 8.52, 18.57], [-8.58, 8.58, 21.49], [-6.65, 10.91, 22.37], [-10.65, 10.65, 6.56], [-12.78, 12.78, 6.51], [-8.52, 12.78, 9.5], [-10.65, 10.65, 9.51], [-10.65, 10.65, 12.52], [-8.52, 12.78, 12.52], [-8.52, 12.78, 15.53], [-10.65, 10.65, 15.53], [-10.66, 10.66, 18.58], [-8.53, 12.79, 18.55], [-8.6, 12.87, 21.47], [-10.66, 10.66, 21.9], [-2.13, 6.39, 6.56], [-4.26, 8.52, 6.51], [-4.26, 4.26, 9.5], [-2.13, 6.39, 9.51], [-2.13, 6.39, 12.52], [-4.26, 4.26, 12.52], [-4.26, 4.26, 15.53], [-2.13, 6.39, 15.53], [-2.13, 6.39, 18.58], [-4.26, 4.26, 18.57], [-4.23, 4.23, 21.6], [-2.1, 6.36, 21.47], [-6.39, 6.39, 6.56], [-8.52, 8.52, 6.51], [-4.26, 8.52, 9.5], [-6.39, 6.39, 9.51], [-6.39, 6.39, 12.52], [-4.26, 8.52, 12.52], [-4.26, 8.52, 15.53], [-6.39, 6.39, 15.53], [-6.37, 6.37, 18.52], [-4.31, 8.58, 18.57], [-4.19, 8.45, 21.53], [-6.44, 6.45, 22.27], [-14.91, 14.91, 6.56], [0.0, 4.26, 6.51], [-17.04, 12.78, 9.5], [2.13, 2.13, 9.51], [2.13, 2.13, 12.52], [0.0, 0.0, 12.52], [0.0, 0.0, 15.53], [2.13, 2.13, 15.53], [2.12, 2.14, 18.56], [-12.75, 17.02, 18.53], [-12.69, 16.95, 21.48], [2.1, 2.16, 21.48], [-2.13, 2.13, 6.56], [-4.26, 4.26, 6.51], [0.0, 4.26, 9.5], [-2.13, 2.13, 9.51], [-2.13, 2.13, 12.52], [0.0, 4.26, 12.52], [0.0, 4.26, 15.53], [-2.13, 2.13, 15.53], [-2.12, 2.12, 18.47], [0.01, 4.25, 18.51], [-0.01, 4.27, 21.48], [-1.92, 1.93, 22.43], [-9.45, 7.33, 38.29], [-9.01, 9.02, 36.04], [-7.77, 7.78, 34.88], [-9.46, 7.34, 33.72], [-9.02, 9.02, 31.47], [-9.46, 7.34, 29.18], [-7.78, 7.78, 28.09], [-9.02, 9.02, 26.78], [-9.46, 7.33, 25.47], [-7.72, 7.73, 24.46], [-6.52, 6.53, 38.29], [-6.08, 8.22, 36.04], [-4.84, 6.98, 34.88], [-6.53, 6.54, 33.72], [-6.09, 8.22, 31.47], [-6.53, 6.54, 29.18], [-4.84, 6.98, 28.09], [-6.08, 8.23, 26.82], [-6.52, 6.53, 25.55], [-4.87, 6.98, 24.45], [-7.32, 9.46, 38.29], [-6.88, 11.15, 36.04], [-5.64, 9.91, 34.88], [-7.33, 9.47, 33.72], [-6.89, 11.15, 31.47], [-7.33, 9.47, 29.18], [-5.65, 9.91, 28.09], [-6.89, 11.15, 26.78], [-7.32, 9.46, 25.47], [-5.63, 9.89, 24.44], [-4.39, 8.66, 38.29], [-3.95, 10.35, 36.04], [-2.71, 9.11, 34.88], [-4.4, 8.67, 33.72], [-3.96, 10.36, 31.47], [-4.4, 8.67, 29.18], [-2.71, 9.11, 28.09], [-3.96, 10.35, 26.82], [-4.39, 8.66, 25.52], [-2.72, 9.14, 24.45], [-1.46, 7.86, 38.29], [-5.28, 5.29, 36.04], [-4.04, 4.05, 34.88], [-1.47, 7.87, 33.72], [-5.29, 5.3, 31.47], [-1.47, 7.87, 29.18], [-4.04, 4.05, 28.1], [-5.28, 5.29, 26.83], [-1.48, 7.86, 25.47], [-4.03, 4.03, 24.53], [-2.79, 2.81, 38.29], [-2.36, 4.49, 36.04], [-1.11, 3.25, 34.88], [-2.8, 2.81, 33.72], [-2.36, 4.5, 31.47], [-2.81, 2.81, 29.18], [-1.12, 3.25, 28.09], [-2.35, 4.51, 26.81], [-2.8, 2.81, 25.54], [-1.12, 3.26, 24.45], [0.14, 2.01, 38.29], [0.57, 3.7, 36.04], [1.81, 2.45, 34.88], [0.13, 2.01, 33.72], [0.57, 3.7, 31.47], [0.12, 2.01, 29.18], [1.81, 2.45, 28.08], [0.57, 3.7, 26.79], [0.13, 2.02, 25.47], [1.83, 2.44, 24.31], [-3.59, 5.73, 38.29], [-3.15, 7.42, 36.04], [-1.91, 6.18, 34.88], [-3.6, 5.74, 33.72], [-3.16, 7.43, 31.47], [-3.6, 5.74, 29.18], [-1.92, 6.18, 28.09], [-3.16, 7.42, 26.79], [-3.6, 5.75, 25.47], [-1.91, 6.17, 24.31], [-0.66, 4.94, 38.29], [-0.23, 6.62, 36.04], [1.02, 5.38, 34.88], [-0.67, 4.94, 33.72], [-0.23, 6.63, 31.47], [-0.68, 4.94, 29.18], [1.01, 5.38, 28.09], [-0.25, 6.61, 26.81], [-0.69, 4.96, 25.49], [1.01, 5.39, 24.45], [2.27, 4.14, 38.29], [-1.56, 1.57, 36.04], [-0.32, 0.32, 34.88], [2.26, 4.14, 33.72], [-1.56, 1.57, 31.47], [2.25, 4.14, 29.18], [-0.32, 0.32, 28.09], [-1.56, 1.57, 26.82], [2.24, 4.13, 25.47], [-0.34, 0.34, 24.5], [-11.84, 16.12, 38.29], [-15.67, 13.55, 36.04], [-14.43, 12.31, 34.88], [-11.86, 16.12, 33.72], [-15.68, 13.55, 31.47], [-11.86, 16.12, 29.18], [-14.43, 12.3, 28.09], [-15.67, 13.55, 26.8], [-11.86, 16.13, 25.5], [-14.44, 12.29, 24.43], [-13.18, 11.06, 38.29], [-12.74, 12.75, 36.04], [-11.5, 11.51, 34.88], [-13.19, 11.06, 33.72], [-12.75, 12.75, 31.47], [-13.19, 11.06, 29.18], [-11.5, 11.5, 28.08], [-12.74, 12.75, 26.8], [-13.18, 11.07, 25.49], [-11.48, 11.49, 24.38], [-13.97, 13.99, 38.29], [-13.54, 15.68, 36.04], [-12.3, 14.44, 34.88], [-13.99, 13.99, 33.72], [-13.55, 15.68, 31.47], [-13.99, 13.99, 29.18], [-12.3, 14.43, 28.09], [-13.55, 15.67, 26.8], [-14.0, 14.0, 25.45], [-12.28, 14.44, 24.43], [-11.05, 13.19, 38.29], [-10.61, 14.88, 36.04], [-9.37, 13.64, 34.88], [-11.06, 13.19, 33.72], [-10.62, 14.88, 31.47], [-11.06, 13.19, 29.18], [-9.37, 13.63, 28.08], [-10.62, 14.88, 26.81], [-11.06, 13.19, 25.49], [-9.4, 13.66, 24.47], [-8.12, 12.39, 38.29], [-11.94, 9.82, 36.04], [-10.7, 8.58, 34.88], [-8.13, 12.4, 33.72], [-11.95, 9.82, 31.47], [-8.13, 12.39, 29.18], [-10.7, 8.58, 28.08], [-11.94, 9.81, 26.79], [-8.12, 12.38, 25.45], [-10.69, 8.56, 24.36], [-10.25, 10.26, 38.29], [-9.81, 11.95, 36.04], [-8.57, 10.71, 34.88], [-10.26, 10.27, 33.72], [-9.82, 11.95, 31.47], [-10.26, 10.26, 29.18], [-8.57, 10.7, 28.08], [-9.81, 11.94, 26.79], [-10.25, 10.25, 25.44], [-8.55, 10.7, 24.36]], "largest_force_eV_per_A": 0.053}, "notes_on_the_results": {"warnings": ["The Fermi level has reached r²SCAN's own conduction band, whose carriers hold it back, so the barriers are less sure. The edges are read just behind the relaxed atoms."]}, "run_times": ["structure search with the learned potential PET-MAD and D3 (244 atoms): 337 s on 16 vCPUs (AMD EPYC).", "r²SCAN+rVV10 potentials and edges of a bulk crystal in our DFT code (2 atoms): 4 s on 16 vCPUs (AMD EPYC).", "HSE06 band edges of a bulk crystal in our DFT code (2 atoms): 4 s on 16 vCPUs (AMD EPYC).", "r²SCAN+rVV10 relaxation of a slab in our DFT code, 3 runs (244 atoms): 1,428 to 3,282 s each on 60 vCPUs (Intel Xeon).", "r²SCAN+rVV10 single point of a slab in our DFT code, 3 runs (244 atoms): 375 to 773 s each on 60 vCPUs (Intel Xeon).", "r²SCAN+rVV10 relaxation of a slab in our DFT code, 4 runs (84 to 160 atoms): 63 to 464 s each on 16 vCPUs (AMD EPYC).", "r²SCAN+rVV10 single point of a slab in our DFT code, 4 runs (84 to 160 atoms): 181 to 254 s each on 16 vCPUs (AMD EPYC, Intel Xeon)."]}